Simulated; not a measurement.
{"material": "I-42m Cu₂ZnSiTe₄(110) on Aea2 Si₂CN₄(100)", "family": "junctions of semiconductors and insulators", "design": {"substrate": "Si2CN4", "film": "Cu2ZnSiTe4", "fit": 1}, "method": "One abrupt interface between two stoichiometric slabs in vacuum, at 0 K, with the film strained to the substrate. Indices are on the axes of each space group's standard setting. Each crystal was relaxed beforehand in r²SCAN+rVV10 in VASP. The learned potential PET-MAD ranked its faces and endings, and with D3 chose the arrangement, and but for magnetic metals and some other magnets set the film's thinning and inner displacements and each slab's far face, which DFT holds as they are. r²SCAN+rVV10 in our DFT code (PAW, 480 eV, dipole correction) relaxed up to 6 Å on each side of the interface, and the same atoms of each slab alone, for up to three pairs of endings. The values are those of the pair with the highest work of separation less the cost of its two cuts, which is the potential's less what the bare slabs gain in DFT. Band edges are those of the unstrained bulk crystals in HSE06, plus any spin–orbit shift from r²SCAN in VASP, lined up by the atoms' potentials in each slab's middle, and followed to the interface along any field there.", "check_against_measurements": {"summary": "The valence offsets were compared with published measurements on 103 pairs, whatever face was measured, and the conduction offsets on 40, many of them derived from measured gaps. They were 0.91 and 0.93 eV off (root mean square). Half of the valence offsets were within 0.38 eV, but 19 missed by over 1 eV, and the worst by 3.9 eV. Sorted afterwards, those with a face that is said to be made neutral by a partly filled plane, or with a warning of a field, did no better than predicting no change, and those with a gap of over 6 eV were about 1.2 eV off. The work and the dipole are unchecked. About a fifth of the library was added after this comparison: most of its magnets, ordered alloys and semimetals, every crystal of over 24 atoms, and those with Pr, Nd or a noble gas.", "properties": {"valence offset": {"bar": "missed, with a mean error in a change of 0.92 eV, against a bar of 0.35 and 1.76 for predicting no change", "least_change_taken_as_resolved": "0.95 eV"}, "conduction offset": {"bar": "missed, with a mean error in a change of 0.70 eV, against a bar of 0.35 and 1.42 for predicting no change", "least_change_taken_as_resolved": "0.95 eV"}}}, "known_limit": "Our DFT code often warns that a k-mesh, which is shifted off Γ, lacks the crystal's symmetry. For 107 bulk crystals with that warning, the HSE06 gaps were within 0.1 eV of VASP's. Its effect on the slabs is untested.", "warnings": ["Nothing tests how far the two crystals would react in time, or whether this interface could be grown. Other faces, endings or oxygen contents can give very different values."], "caution": "Some of these results are doubtful; see the notes after them.", "substrate": {"formula": "Si2CN4", "space_group": "Aea2", "lattice_lengths_A": [5.447, 13.937, 4.835], "face": "(100)", "cells_in_the_ending": 1, "outer_planes_before_relaxing": "SiN, CN₂ at 0.7 Å, SiN at 1.3 Å, SiN at 2.8 Å", "on_the_relaxed_bare_face": "each element's outermost atom lies at a depth of 0.0 Å for N, 0.4 Å for C and 0.5 Å for Si", "hse06_gap_eV": 5.77, "r2scan_rvv10_gap_without_spin_orbit_coupling_eV": 4.9, "spin_orbit_coupling_included": false, "bare_ionisation_energy_eV": 7.69, "bare_electron_affinity_eV": 1.92}, "film": {"formula": "Cu2ZnSiTe4", "space_group": "I-42m", "lattice_lengths_A": [5.952, 5.952, 11.845], "face": "(110)", "cells_in_the_ending": 1, "outer_planes_before_relaxing": "CuTe, ZnSiTe₂ at 2.1 Å (the cut goes through a plane of Cu₂Te₂, and leaves it partly filled, with CuTe)", "on_the_relaxed_bare_face": "each element's outermost atom lies at a depth of 0.0 Å for Te, 0.8 Å for Cu, 2.1 Å for Si and 2.7 Å for Zn", "note": "The lattice lengths are the unstrained crystal's, and the bare levels the strained film's.", "hse06_gap_eV": 0.88, "r2scan_rvv10_gap_without_spin_orbit_coupling_eV": 0.5, "spin_orbit_coupling_included": true, "bare_ionisation_energy_eV": 5.3, "bare_electron_affinity_eV": 4.42}, "fit": "2 cells of Cu₂ZnSiTe₄(110) on 3 of Si₂CN₄(100), with [1-11] along [011], in 101.1 Å² and 243 atoms; the film is strained by +1.6% and −0.2% in the plane and −0.5% along its normal", "values": {"valence_offset_eV": 2.24, "conduction_offset_eV": -2.65, "work_of_separation_J_per_m2": 0.45, "shortest_distance_across_A": 1.92, "interface_dipole_eV": -0.15, "alignment": "straddling (type I), with the lower conduction edge in Cu₂ZnSiTe₄ and the higher valence edge in Cu₂ZnSiTe₄"}, "standard_errors": {}, "definitions": {"valence_offset_eV": "The film's valence edge less the substrate's.", "conduction_offset_eV": "The film's conduction edge less the substrate's.", "work_of_separation_J_per_m2": "The energy to part the interface into two relaxed slabs, with the film still strained.", "shortest_distance_across_A": "The shortest distance between an atom of the substrate and one of the film.", "interface_dipole_eV": "How far joining raises the film's levels against the substrate's, from where a common vacuum level puts them."}, "search": ["the learned potential PET-MAD, with D3's dispersion, relaxed 32 placings, and has a work of separation of 0.53 J/m² for this one", "Si₂CN₄ ends, before relaxing and in one cell of its face, in SiN, CN₂ at 0.7 Å, SiN at 1.3 Å, SiN at 2.8 Å", "Cu₂ZnSiTe₄ ends, before relaxing and in one cell of its face, in CuTe, ZnSiTe₂ at 2.1 Å (the cut goes through a plane of Cu₂Te₂, and leaves it partly filled, with CuTe)"], "other_endings": [], "bonding": "shortest distance across 1.92 Å (Cu–N, the film's atom first); contacts within 1.17 times their covalent radii and 0.7 Å of both atoms' shortest: Cu–N 2.0 per nm² at 1.92–1.96 Å, Cu–Si 2.0 per nm² at 2.50–2.55 Å, Te–Si 1.0 per nm² at 2.88 Å", "structure": {"cell_A": [[-2.418, 6.968, 0.0], [-12.088, -6.968, 0.0], [0.0, 0.0, 57.6]], "symbols": "N Si N C N Si N N Si N C N Si N N Si N C N Si N N Si N C N Si N N Si N C N Si N N Si N C N Si N N Si N C N Si N N Si N C N Si N N Si N C N Si N N Si N C N Si N N Si N C N Si N N Si N C N Si N N Si N C N Si N N Si N C N Si N N Si N C N Si N N Si N C N Si N N Si N C N Si N N Si N C N Si N N Si N C N Si N N Si N C N Si N N Si N C N Si N Cu Te Zn Si Te Te Te Cu Cu Te Zn Si Te Te Te Cu Cu Te Zn Si Te Te Te Cu Cu Te Zn Si Te Te Te Cu Cu Te Zn Si Te Te Te Cu Cu Te Zn Si Te Te Te Cu Cu Te Zn Si Te Te Te Cu Cu Te Zn Si Te Te Te Cu Cu Te Zn Si Te Te Te Cu Cu Te Zn Si Te Te Te Cu Cu Te Zn Si Te Te Te Cu Cu Te Zn Si Te Te Te Cu", "substrate_atoms": 147, "positions_from_the_learned_potential_A": [[-5.57, 2.68, 6.57], [-7.06, 2.33, 7.06], [-7.78, 0.84, 6.99], [-7.54, -0.37, 7.02], [-4.99, 5.42, 7.05], [-4.86, 3.79, 7.58], [-8.01, 3.5, 7.86], [-5.57, 3.74, 9.2], [-7.25, 4.1, 9.32], [-5.11, -1.2, 9.5], [-5.05, -0.04, 9.8], [-5.06, 1.13, 10.09], [-4.83, 2.79, 10.43], [-8.0, 3.19, 10.59], [-5.57, 3.17, 11.94], [-7.25, 2.82, 12.09], [-7.53, 1.2, 12.48], [-7.5, -0.0, 12.62], [-2.69, -1.2, 12.76], [-4.83, 4.15, 13.14], [-5.57, -3.17, 13.3], [-5.57, 3.8, 14.66], [-7.25, 4.15, 14.82], [-5.11, -1.2, 15.2], [-5.08, -0.0, 15.34], [-5.11, 1.2, 15.48], [-4.83, 2.82, 15.87], [-7.99, 3.17, 16.02], [-5.57, 3.17, 17.38], [-7.25, 2.82, 17.54], [-7.53, 1.2, 17.92], [-7.5, -0.0, 18.06], [-2.69, -1.2, 18.21], [-4.83, 4.15, 18.59], [-5.57, -3.17, 18.74], [-5.58, 3.77, 20.11], [-7.26, 4.14, 20.26], [-5.09, -1.2, 20.69], [-5.02, -0.01, 20.87], [-5.01, 1.17, 21.1], [-4.8, 2.83, 21.32], [-7.99, 3.17, 21.5], [-5.54, 3.32, 22.85], [-7.23, 2.96, 23.05], [-7.34, 1.33, 23.53], [-7.44, 0.17, 23.76], [-2.8, -0.92, 23.43], [-4.62, 4.53, 23.59], [-5.56, -3.0, 24.17], [-12.82, -4.29, 6.57], [-2.22, 2.33, 7.06], [-2.95, 0.84, 6.99], [-2.7, -0.37, 7.02], [-12.24, -1.54, 7.05], [-12.11, -3.18, 7.58], [-3.17, 3.5, 7.86], [-12.83, -3.23, 9.2], [-2.42, 4.1, 9.32], [-2.69, 5.76, 9.5], [-0.22, -0.04, 9.8], [-12.32, -5.84, 10.09], [-12.08, -4.18, 10.43], [-3.16, 3.19, 10.59], [-12.82, -3.8, 11.94], [-2.41, 2.82, 12.09], [-2.69, 1.2, 12.48], [-2.66, 0.0, 12.62], [-12.36, -1.2, 12.76], [-12.08, -2.82, 13.14], [-3.15, 3.8, 13.3], [-12.82, -3.17, 14.66], [-2.41, 4.15, 14.82], [-2.69, 5.77, 15.2], [-0.24, -0.0, 15.34], [-12.36, -5.77, 15.48], [-12.08, -4.15, 15.87], [-3.15, 3.17, 16.02], [-12.82, -3.8, 17.38], [-2.41, 2.82, 17.54], [-2.69, 1.2, 17.92], [-2.66, 0.0, 18.06], [-12.36, -1.2, 18.21], [-12.08, -2.82, 18.59], [-3.15, 3.8, 18.74], [-12.84, -3.16, 20.1], [-2.4, 4.23, 20.23], [-2.69, 5.87, 20.57], [-0.23, 0.08, 20.85], [-12.36, -5.73, 21.16], [-12.07, -4.06, 21.35], [-3.16, 3.29, 21.5], [-12.82, -3.5, 22.83], [-2.37, 3.11, 23.04], [-2.55, 1.47, 23.52], [-2.62, 0.29, 23.47], [-12.35, -0.75, 22.89], [-11.97, -2.22, 23.66], [-3.13, 4.17, 24.17], [-7.99, -4.29, 6.57], [-9.48, -4.64, 7.06], [-12.62, 0.84, 6.99], [-12.38, -0.37, 7.02], [-7.4, -1.54, 7.05], [-7.27, -3.18, 7.58], [-10.42, -3.47, 7.86], [-7.99, -3.23, 9.2], [-9.67, -2.87, 9.32], [-9.94, -1.2, 9.5], [-9.89, -0.04, 9.8], [-9.9, 1.13, 10.09], [-9.67, 2.79, 10.43], [-10.42, -3.78, 10.59], [-7.99, -3.8, 11.94], [-9.66, -4.15, 12.09], [-12.36, 1.2, 12.48], [-12.33, -0.0, 12.62], [-7.53, -1.2, 12.76], [-7.25, -2.82, 13.14], [-10.41, -3.17, 13.3], [-7.99, -3.17, 14.66], [-9.66, -2.82, 14.82], [-9.94, -1.2, 15.2], [-9.91, 0.0, 15.34], [-9.94, 1.2, 15.48], [-7.25, -4.15, 15.87], [-10.41, -3.8, 16.02], [-7.99, -3.8, 17.38], [-9.66, -4.15, 17.54], [-12.36, 1.2, 17.92], [-12.33, -0.0, 18.06], [-7.53, -1.2, 18.21], [-7.25, -2.82, 18.59], [-10.41, -3.17, 18.74], [-7.98, -3.19, 20.11], [-9.65, -2.78, 20.24], [-9.82, -1.12, 20.55], [-9.89, 0.03, 20.86], [-9.99, 1.19, 21.2], [-7.28, -4.14, 21.36], [-10.4, -3.7, 21.46], [-8.02, -3.54, 22.85], [-9.75, -3.75, 23.09], [-9.95, -5.39, 23.57], [-12.33, 0.43, 23.23], [-7.63, -1.01, 24.04], [-7.04, -2.51, 23.72], [-10.44, -2.61, 24.07], [-9.44, 0.95, 50.23], [-7.3, -3.77, 51.03], [-6.29, 0.61, 48.28], [-8.47, -3.34, 48.92], [-8.5, -0.73, 48.75], [-6.12, 3.04, 49.11], [-7.23, -4.11, 46.79], [-7.19, 3.61, 46.85], [-9.68, 0.31, 46.72], [-4.77, -0.72, 46.63], [-8.47, -3.25, 44.63], [-6.05, 0.23, 44.64], [-6.13, 2.79, 44.64], [-8.47, -0.57, 44.64], [-4.81, -0.68, 42.61], [-9.69, 0.24, 42.54], [-7.26, 3.73, 42.55], [-7.22, -4.16, 42.48], [-6.06, 0.24, 40.45], [-8.47, -3.25, 40.45], [-8.55, -0.69, 40.45], [-6.05, 2.92, 40.45], [-7.23, -4.16, 38.42], [-7.27, 3.72, 38.35], [-9.68, 0.24, 38.36], [-4.81, -0.68, 38.29], [-8.47, -3.25, 36.26], [-6.05, 0.23, 36.26], [-6.13, 2.79, 36.26], [-8.47, -0.57, 36.26], [-4.81, -0.68, 34.23], [-9.69, 0.24, 34.16], [-7.26, 3.73, 34.17], [-7.22, -4.16, 34.1], [-6.06, 0.24, 32.07], [-8.47, -3.25, 32.07], [-8.55, -0.69, 32.07], [-6.05, 2.92, 32.07], [-9.64, 2.79, 30.06], [-7.28, 3.81, 29.97], [-9.61, 0.14, 29.86], [-4.81, -0.6, 29.99], [-8.87, -2.97, 28.38], [-6.05, 0.29, 27.94], [-6.24, 2.93, 27.79], [-8.47, -0.48, 27.64], [-4.54, -0.2, 26.11], [-4.8, -2.69, 25.91], [-2.19, 0.95, 50.23], [-2.47, 3.2, 51.03], [-11.12, -6.36, 48.28], [-3.64, 3.63, 48.92], [-3.66, 6.24, 48.75], [-10.95, -3.92, 49.11], [-2.4, 2.86, 46.79], [-12.02, -3.36, 46.85], [-2.43, 0.31, 46.72], [-12.02, -0.72, 46.63], [-3.64, 3.72, 44.63], [-13.31, 0.23, 44.64], [-10.96, -4.18, 44.64], [-1.22, -0.57, 44.64], [-12.06, -0.68, 42.61], [-2.43, 0.24, 42.54], [-12.1, -3.24, 42.55], [-2.39, 2.8, 42.48], [-13.31, 0.24, 40.45], [-3.64, 3.71, 40.45], [-1.29, -0.69, 40.45], [-10.89, -4.05, 40.45], [-2.39, 2.81, 38.42], [-12.1, -3.24, 38.35], [-2.43, 0.24, 38.36], [-12.06, -0.68, 38.29], [-3.64, 3.72, 36.26], [-13.31, 0.23, 36.26], [-10.96, -4.18, 36.26], [-1.22, -0.57, 36.26], [-12.06, -0.68, 34.23], [-2.43, 0.24, 34.16], [-12.1, -3.24, 34.17], [-2.39, 2.8, 34.1], [-13.31, 0.24, 32.07], [-3.64, 3.71, 32.07], [-1.29, -0.69, 32.07], [-10.89, -4.05, 32.07], [-2.36, 2.8, 30.04], [-11.96, -3.32, 29.84], [-2.36, 0.16, 29.86], [-12.02, -0.74, 30.05], [-3.97, 4.07, 28.4], [-13.27, 0.15, 28.04], [-11.02, -4.27, 27.65], [-1.22, -0.46, 27.6], [-11.91, -1.12, 26.37], [-1.83, 5.02, 25.26]], "relaxed_positions_A": [[-5.57, 2.68, 6.57], [-7.06, 2.33, 7.06], [-7.78, 0.84, 6.99], [-7.54, -0.37, 7.02], [-4.99, 5.42, 7.05], [-4.86, 3.79, 7.58], [-8.01, 3.5, 7.86], [-5.57, 3.74, 9.2], [-7.25, 4.1, 9.32], [-5.11, -1.2, 9.5], [-5.05, -0.04, 9.8], [-5.06, 1.13, 10.09], [-4.83, 2.79, 10.43], [-8.0, 3.19, 10.59], [-5.57, 3.17, 11.94], [-7.25, 2.82, 12.09], [-7.53, 1.2, 12.48], [-7.5, 0.0, 12.62], [-2.69, -1.2, 12.76], [-4.83, 4.15, 13.14], [-5.57, -3.17, 13.3], [-5.57, 3.8, 14.66], [-7.25, 4.15, 14.82], [-5.11, -1.2, 15.2], [-5.08, 0.0, 15.34], [-5.11, 1.2, 15.48], [-4.83, 2.82, 15.87], [-7.99, 3.17, 16.02], [-5.57, 3.17, 17.38], [-7.25, 2.82, 17.54], [-7.53, 1.2, 17.92], [-7.5, 0.0, 18.06], [-2.69, -1.2, 18.21], [-4.83, 4.15, 18.59], [-5.57, -3.17, 18.74], [-5.58, 3.79, 20.11], [-7.26, 4.16, 20.27], [-5.13, -1.18, 20.67], [-5.04, 0.01, 20.85], [-5.01, 1.2, 21.04], [-4.8, 2.86, 21.34], [-8.0, 3.16, 21.49], [-5.56, 3.26, 22.86], [-7.23, 2.86, 23.02], [-7.45, 1.22, 23.4], [-7.46, 0.08, 23.76], [-2.62, -0.99, 23.28], [-4.79, 4.43, 23.9], [-5.54, -3.15, 24.22], [-12.82, -4.29, 6.57], [-2.22, 2.33, 7.06], [-2.95, 0.84, 6.99], [-2.7, -0.37, 7.02], [-12.24, -1.54, 7.05], [-12.11, -3.18, 7.58], [-3.17, 3.5, 7.86], [-12.83, -3.23, 9.2], [-2.42, 4.1, 9.32], [-2.69, 5.76, 9.5], [-0.22, -0.04, 9.8], [-12.32, -5.84, 10.09], [-12.08, -4.18, 10.43], [-3.16, 3.19, 10.59], [-12.82, -3.8, 11.94], [-2.41, 2.82, 12.09], [-2.69, 1.2, 12.48], [-2.66, 0.0, 12.62], [-12.36, -1.2, 12.76], [-12.08, -2.82, 13.14], [-3.15, 3.8, 13.3], [-12.82, -3.17, 14.66], [-2.41, 4.15, 14.82], [-2.69, 5.77, 15.2], [-0.24, 0.0, 15.34], [-12.36, -5.77, 15.48], [-12.08, -4.15, 15.87], [-3.15, 3.17, 16.02], [-12.82, -3.8, 17.38], [-2.41, 2.82, 17.54], [-2.69, 1.2, 17.92], [-2.66, 0.0, 18.06], [-12.36, -1.2, 18.21], [-12.08, -2.82, 18.59], [-3.15, 3.8, 18.74], [-12.84, -3.16, 20.1], [-2.41, 4.23, 20.25], [-2.66, 5.89, 20.51], [-0.23, 0.08, 20.84], [-12.36, -5.73, 21.16], [-12.09, -4.07, 21.37], [-3.16, 3.31, 21.5], [-12.85, -3.5, 22.83], [-2.41, 3.09, 23.06], [-2.56, 1.42, 23.41], [-2.56, 0.23, 23.36], [-12.38, -0.75, 22.91], [-12.0, -2.23, 23.68], [-3.18, 4.06, 24.25], [-7.99, -4.29, 6.57], [-9.48, -4.64, 7.06], [-12.62, 0.84, 6.99], [-12.38, -0.37, 7.02], [-7.4, -1.54, 7.05], [-7.27, -3.18, 7.58], [-10.42, -3.47, 7.86], [-7.99, -3.23, 9.2], [-9.67, -2.87, 9.32], [-9.94, -1.2, 9.5], [-9.89, -0.04, 9.8], [-9.9, 1.13, 10.09], [-9.67, 2.79, 10.43], [-10.42, -3.78, 10.59], [-7.99, -3.8, 11.94], [-9.66, -4.15, 12.09], [-12.36, 1.2, 12.48], [-12.33, 0.0, 12.62], [-7.53, -1.2, 12.76], [-7.25, -2.82, 13.14], [-10.41, -3.17, 13.3], [-7.99, -3.17, 14.66], [-9.66, -2.82, 14.82], [-9.94, -1.2, 15.2], [-9.91, 0.0, 15.34], [-9.94, 1.2, 15.48], [-7.25, -4.15, 15.87], [-10.41, -3.8, 16.02], [-7.99, -3.8, 17.38], [-9.66, -4.15, 17.54], [-12.36, 1.2, 17.92], [-12.33, 0.0, 18.06], [-7.53, -1.2, 18.21], [-7.25, -2.82, 18.59], [-10.41, -3.17, 18.74], [-7.99, -3.18, 20.1], [-9.66, -2.78, 20.24], [-9.83, -1.12, 20.54], [-9.91, 0.04, 20.86], [-10.04, 1.2, 21.18], [-7.28, -4.13, 21.36], [-10.41, -3.7, 21.47], [-8.01, -3.54, 22.84], [-9.75, -3.75, 23.09], [-9.94, -5.39, 23.58], [-12.34, 0.43, 23.24], [-7.52, -1.07, 24.15], [-7.0, -2.58, 23.76], [-10.45, -2.62, 24.06], [-9.3, 1.0, 50.16], [-7.16, -3.72, 50.96], [-6.15, 0.66, 48.21], [-8.33, -3.29, 48.85], [-8.36, -0.68, 48.68], [-5.98, 3.1, 49.04], [-7.09, -4.06, 46.72], [-7.05, 3.66, 46.78], [-9.54, 0.36, 46.65], [-4.63, -0.67, 46.56], [-8.34, -3.2, 44.56], [-5.92, 0.28, 44.57], [-5.99, 2.84, 44.57], [-8.33, -0.52, 44.57], [-4.67, -0.63, 42.54], [-9.55, 0.29, 42.47], [-7.13, 3.78, 42.48], [-7.09, -4.11, 42.41], [-5.92, 0.29, 40.38], [-8.33, -3.2, 40.38], [-8.41, -0.64, 40.38], [-5.92, 2.97, 40.38], [-7.09, -4.11, 38.35], [-7.13, 3.77, 38.28], [-9.54, 0.29, 38.29], [-4.67, -0.63, 38.22], [-8.34, -3.2, 36.19], [-5.92, 0.28, 36.19], [-5.99, 2.84, 36.19], [-8.33, -0.52, 36.19], [-4.67, -0.63, 34.16], [-9.55, 0.29, 34.09], [-7.13, 3.78, 34.1], [-7.09, -4.11, 34.03], [-5.92, 0.29, 32.0], [-8.33, -3.2, 32.0], [-8.41, -0.64, 32.0], [-5.92, 2.97, 32.0], [-9.52, 2.82, 29.97], [-7.14, 3.81, 29.86], [-9.49, 0.19, 29.82], [-4.67, -0.6, 29.91], [-8.77, -2.93, 28.34], [-5.89, 0.3, 27.87], [-6.04, 2.96, 27.67], [-8.34, -0.43, 27.61], [-4.39, -0.08, 25.97], [-4.27, -2.57, 25.6], [-2.05, 1.0, 50.16], [-2.33, 3.25, 50.96], [-10.99, -6.31, 48.21], [-3.5, 3.68, 48.85], [-3.53, 6.29, 48.68], [-10.81, -3.87, 49.04], [-2.26, 2.91, 46.72], [-11.89, -3.31, 46.78], [-2.29, 0.36, 46.65], [-11.89, -0.67, 46.56], [-3.5, 3.77, 44.56], [-13.17, 0.28, 44.57], [-10.83, -4.12, 44.57], [-1.08, -0.52, 44.57], [-11.93, -0.63, 42.54], [-2.3, 0.29, 42.47], [-11.96, -3.19, 42.48], [-2.25, 2.85, 42.41], [-13.17, 0.29, 40.38], [-3.5, 3.77, 40.38], [-1.16, -0.64, 40.38], [-10.75, -4.0, 40.38], [-2.26, 2.86, 38.35], [-11.97, -3.19, 38.28], [-2.29, 0.29, 38.29], [-11.92, -0.63, 38.22], [-3.5, 3.77, 36.19], [-13.17, 0.28, 36.19], [-10.83, -4.12, 36.19], [-1.08, -0.52, 36.19], [-11.93, -0.63, 34.16], [-2.3, 0.29, 34.09], [-11.96, -3.19, 34.1], [-2.25, 2.85, 34.03], [-13.17, 0.29, 32.0], [-3.5, 3.77, 32.0], [-1.16, -0.64, 32.0], [-10.75, -4.0, 32.0], [-2.2, 2.82, 29.99], [-11.82, -3.29, 29.79], [-2.25, 0.22, 29.83], [-11.88, -0.71, 29.99], [-3.76, 4.07, 28.33], [-13.15, 0.21, 28.01], [-10.91, -4.21, 27.58], [-1.09, -0.43, 27.6], [-11.86, -1.12, 26.33], [-1.83, 4.94, 25.28]], "largest_force_eV_per_A": 0.049}, "notes_on_the_results": {"warnings": ["Cu₂ZnSiTe₄'s bare levels, and so the dipole, are those of its partly filled plane, and may be far from a real surface's. So may the line-up, where the crystals hardly bond.", "The joined cell has rearranged, moving an atom of Cu in Cu₂ZnSiTe₄ by 2.3 Å, and another search could end elsewhere.", "Alone, the slab of Cu₂ZnSiTe₄ has rearranged, moving an atom of Cu by 2.3 Å. Its bare levels are that slab's, and the work is measured against it."]}, "run_times": ["structure search with the learned potential PET-MAD and D3 (243 atoms): 734 s on 16 vCPUs (AMD EPYC).", "r²SCAN+rVV10 potentials and edges of a bulk crystal in our DFT code, 2 runs (8 to 14 atoms): 5 to 8 s each on 16 vCPUs (AMD EPYC).", "HSE06 band edges of a bulk crystal in our DFT code, 2 runs (8 to 14 atoms): 16 to 17 s each on 16 vCPUs (AMD EPYC).", "r²SCAN+rVV10 relaxation of a slab in our DFT code, 4 runs (96 to 243 atoms): 91 to 3,829 s each on 16 vCPUs (AMD EPYC, Intel Xeon).", "r²SCAN+rVV10 single point of a slab in our DFT code, 3 runs (96 to 243 atoms): 55 to 714 s each on 16 vCPUs (AMD EPYC, Intel Xeon)."]}